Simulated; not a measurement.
{"formula": "LaAg2Al4Si", "space_group": "P4/nmm", "property": "plasma frequency and Fermi velocity", "method": {"name": "r²SCAN", "program": "The DFT code and BoltzTraP2 26.3.1", "known_error": "In our tests on 28 metals, its plasma frequencies missed the measured ones by 13% in the median and were mostly too high, most of all in the magnets Fe and FeSn, at 1.7 and 2.6 times the measured."}, "notes": ["BoltzTraP2 interpolated the bands from 1122 irreducible k-points. The sums over the Fermi surface are at 300 K, without spin–orbit coupling. The plasma frequency is Drude's, unscreened. All electrons are taken to have one mean free path λ, which isn't calculated. Correlations that make electrons heavier are left out."], "structure": {"origin_choice": 2, "cell": {"a": 6.152, "c": 8.221}, "sites": [["La", "2a", 0.75, 0.25, 0], ["Ag", "2b", 0.75, 0.25, 0.5], ["Ag", "2c", 0.25, 0.25, 0.1509], ["Al", "8j", 0.0014, 0.0014, 0.6767], ["Si", "2c", 0.25, 0.25, 0.8492]], "relaxed_in": "r²SCAN", "starting_structure": "a guess, made by putting other elements into another crystal's structure, and relaxing or resizing it with learned potentials"}, "values": {"plasma_frequency_eV": 4.1, "rms_fermi_velocity_1e5_m_per_s": 7.16, "resistivity_times_mean_free_path_1e-16_ohm_m2": 23.2, "lowest_plasma_frequency_eV": 2.67, "highest_plasma_frequency_eV": 4.65, "resistivity_times_mean_free_path_along_best_axis_1e-16_ohm_m2": 19.0, "resistivity_times_mean_free_path_along_worst_axis_1e-16_ohm_m2": 41.7}, "ground_state": {"method": "r²SCAN", "program": "dft", "energy_above_hull_meV_per_atom": 0, "magnetic_order": "none"}, "notes_on_the_results": {"notes": ["The plasma frequency is 4.65 eV in the ab plane and 2.67 along c, with a root mean square of 4.10. On their own k-mesh, these sums have 0.24 states per eV and atom at the Fermi level.", "The resistivity times λ is 19.0 × 10⁻¹⁶ Ω m² in the ab plane and 41.7 along c, with a harmonic mean of 23.2."]}, "run_times": {"this_property": ["r²SCAN single point with band energies, 9 runs (16 atoms, 150 k-points): from 8 s (bands at 39 k-points) to 41 s (bands at 1,122 k-points) on 16 vCPUs (AMD EPYC), summing to 3.1 min.", "BoltzTraP2, band interpolation and Boltzmann transport, 5 runs (16 atoms, 7 bands): from 10 s (75 irreducible k-points) to 18 s (1,122 irreducible k-points) on 4 vCPUs (AMD EPYC), summing to 62 s.", "Together these used 54 vCPU-minutes."]}}